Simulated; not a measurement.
{"material": "P4₂/mnm TaO₂(100) on Pnma LaAsTe(001)", "family": "metals on semiconductors and insulators", "design": {"substrate": "LaAsTe", "film": "TaO2", "fit": 1}, "method": "One abrupt interface between two stoichiometric slabs in vacuum, at 0 K, with the film strained to the substrate. Indices are on the axes of each space group's standard setting. Each crystal was relaxed beforehand in r²SCAN+rVV10 in VASP. The learned potential PET-MAD ranked its faces and endings, and with D3 chose the arrangement, and but for magnetic metals and some other magnets set the film's thinning and inner displacements and each slab's far face, which DFT holds as they are. r²SCAN+rVV10 in our DFT code (PAW, 480 eV, dipole correction) relaxed up to 6 Å on each side of the interface, and the same atoms of each slab alone, for up to three pairs of endings. The values are those of the pair with the highest work of separation less the cost of its two cuts, which is the potential's less what the bare slabs gain in DFT. Band edges are those of the unstrained bulk crystals in HSE06, plus any spin–orbit shift from r²SCAN in VASP, lined up by the atoms' potentials in each slab's middle, and followed to the interface along any field there.", "check_against_measurements": {"summary": "The barriers were compared with published measurements on 249 pairs, whatever face was measured and with a pair's two barriers related by its measured gap, and were 0.45 eV off for electrons and 0.53 for holes (root mean square), with the largest misses on wide gaps. Their differences between two substrates under one metal beat predicting none, though for electrons only narrowly without the gaps of over 5 eV, but those between two metals on one substrate didn't: they were 0.44 eV off against 0.38, though 70% of those measured at 0.2 eV or more had the right sign. The works were compared with those of 62 pairs, mostly from liquid drops on ceramics or glass and then raised by 28% (the median by which the solid metals' calculated surface energies exceed their liquids' measured surface tensions), and were 0.76 J/m² too high on average, most of all on nitrides, SiC and diamond, and their differences were worse than predicting none (1.04 against 0.54 J/m²). The dipole is unchecked. Where two metals' barriers were calculated to differ by 0.65 eV or more, the measured difference was typically a third of that, so a ranking of metals is the calculation's, and may not hold in real contacts. The 25 electron barriers that were calculated at 0.6 eV or less, with 1.5 eV or more for holes, were 0.5 eV too low on average. About a fifth of the library was added after this comparison: most of its magnets, ordered alloys and semimetals, every crystal of over 24 atoms, and those with Pr, Nd or a noble gas. Eleven electron barriers with those metals, seven of them Cr's, were then 0.77 eV off, or 0.43 without Cr on BN, which was 2.2 eV too low. Three more were stopped unfinished.", "properties": {"electron barrier": {"bar": "missed, with an error in a change of substrate of 0.63 eV, against a bar of 0.40 and 1.31 for predicting no change", "least_change_taken_as_resolved": "0.65 eV"}, "hole barrier": {"bar": "missed, with an error in a change of substrate of 0.80 eV, against a bar of 0.40 and 1.71 for predicting no change", "least_change_taken_as_resolved": "0.8 eV"}}, "failed": {"a barrier's change between two metals on one substrate": "an error of 0.44 eV, against a bar of 0.40 and 0.38 for predicting no change", "work of separation": "an error in a change of 1.04 J/m², against a bar of 0.45 and 0.54 for predicting no change"}}, "known_limit": "Against measurements of liquid metals on crystals with a gap, this method's works of separation did worse than predicting no change. They are those of ideal, clean faces, and can be many times the measured ones, above all on diamond, SiC and nitrides.", "warnings": ["Spin–orbit coupling may close or invert LaAsTe's gap, which these edges don't allow for, so they may be out by a few tenths of an eV.", "Nothing tests how far the two crystals would react in time, or whether this interface could be grown. Other faces, endings or oxygen contents can give very different values."], "caution": "Some of these results are doubtful; see the notes after them.", "substrate": {"formula": "LaAsTe", "space_group": "Pnma", "lattice_lengths_A": [7.898, 4.183, 10.36], "face": "(001)", "cells_in_the_ending": 1, "outer_planes_before_relaxing": "LaTe, As at 1.2 Å, As at 2.0 Å", "on_the_relaxed_bare_face": "each element's outermost atom lies at a depth of 0.0 Å for Te, 0.5 Å for La and 1.2 Å for As", "hse06_gap_eV": 0.46, "r2scan_rvv10_gap_without_spin_orbit_coupling_eV": 0.27, "spin_orbit_coupling_included": true, "bare_ionisation_energy_eV": 4.18, "bare_electron_affinity_eV": 3.73}, "film": {"formula": "TaO2", "space_group": "P4_2/mnm", "lattice_lengths_A": [4.948, 4.948, 2.853], "face": "(100)", "cells_in_the_ending": 1, "outer_planes_before_relaxing": "O, Ta at 1.1 Å, O at 2.1 Å, O at 2.5 Å", "on_the_relaxed_bare_face": "each element's outermost atom lies at a depth of 0.0 Å for O and 1.3 Å for Ta", "note": "The lattice lengths are the unstrained crystal's, and the bare levels the strained film's.", "bare_work_function_eV": 4.45}, "fit": "7 cells of TaO₂(100) on 3 of LaAsTe(001), with [012] along [100], in 99.1 Å² and 195 atoms; the film is strained by +4.6% and −4.1% in the plane and −0.2% along its normal", "values": {"electron_barrier_eV": 0.03, "hole_barrier_eV": 0.42, "work_of_separation_J_per_m2": 1.12, "shortest_distance_across_A": 2.28, "interface_dipole_eV": 0.69}, "standard_errors": {"electron_barrier_eV": 0.2, "hole_barrier_eV": 0.2, "interface_dipole_eV": 0.2}, "definitions": {"electron_barrier_eV": "The substrate's conduction edge less the Fermi level.", "hole_barrier_eV": "The Fermi level less the substrate's valence edge.", "work_of_separation_J_per_m2": "The energy to part the interface into two relaxed slabs, with the film still strained.", "shortest_distance_across_A": "The shortest distance between an atom of the substrate and one of the film.", "interface_dipole_eV": "How far joining raises the film's levels against the substrate's, from where a common vacuum level puts them.", "standard_errors": "Rough allowances for tied endings, a field in a slab, charge in r²SCAN's bands or a semimetal's gap on the k-mesh. They aren't statistical, and leave out the method's own error."}, "search": ["the learned potential PET-MAD, with D3's dispersion, relaxed 32 placings, and has a work of separation of 0.98 J/m² for this one", "LaAsTe ends, before relaxing and in one cell of its face, in LaTe, As at 1.2 Å, As at 2.0 Å", "TaO₂ ends, before relaxing and in one cell of its face, in O, Ta at 1.1 Å, O at 2.1 Å, O at 2.5 Å"], "other_endings": [], "bonding": "shortest distance across 2.28 Å (O–La, the film's atom first); contacts within 1.17 times their covalent radii and 0.7 Å of both atoms' shortest: O–La 6.1 per nm² at 2.28–2.78 Å, Ta–Te 5.0 per nm² at 2.95–3.04 Å", "structure": {"cell_A": [[0.0, 7.898, 0.0], [-12.55, 0.0, 0.0], [0.0, 0.0, 51.2]], "symbols": "La Te As As Te La La Te As As Te La La Te As As Te La La Te As As Te La La Te As As Te La La Te As As Te La La Te As As Te La La Te As As Te La La Te As As Te La La Te As As Te La La Te As As Te La La Te As As Te La La Te As As Te La La Te As As Te La La Te As As Te La O Ta O O Ta O O Ta O O Ta O O Ta O O Ta O O Ta O O Ta O O Ta O O Ta O O Ta O O Ta O O Ta O O Ta O O Ta O O Ta O O Ta O O Ta O O Ta O O Ta O O Ta O O Ta O O Ta O O Ta O O Ta O O Ta O O Ta O O Ta O O Ta O O Ta O O Ta O O Ta O O Ta O O Ta O O Ta O", "substrate_atoms": 90, "positions_from_the_learned_potential_A": [[-5.22, 5.45, 7.22], [-7.32, 3.26, 6.63], [-5.23, 0.6, 7.85], [-7.32, 7.23, 8.76], [-5.23, 4.53, 10.16], [-7.32, 2.13, 9.91], [-7.32, 6.13, 11.98], [-5.23, 0.73, 12.03], [-7.32, 3.25, 13.19], [-5.23, 4.65, 13.99], [-7.32, 7.17, 15.15], [-5.23, 1.76, 15.21], [-5.23, 5.71, 17.16], [-7.32, 3.22, 17.21], [-5.23, 0.7, 18.37], [-7.32, 7.2, 19.17], [-5.23, 4.68, 20.33], [-7.32, 2.18, 20.39], [-7.32, 6.13, 22.34], [-5.23, 0.73, 22.39], [-7.32, 3.25, 23.55], [-5.23, 4.65, 24.35], [-7.32, 7.17, 25.51], [-5.23, 1.76, 25.57], [-5.23, 5.72, 27.44], [-7.29, 3.23, 27.67], [-5.3, 0.61, 28.66], [-7.26, 7.12, 29.49], [-4.98, 5.65, 32.09], [-7.37, 1.94, 30.7], [-1.04, 5.45, 7.22], [-3.14, 3.26, 6.63], [-1.05, 0.6, 7.85], [-3.14, 7.23, 8.76], [-1.04, 4.53, 10.16], [-3.14, 2.13, 9.91], [-3.14, 6.13, 11.98], [-1.05, 0.73, 12.03], [-3.14, 3.25, 13.19], [-1.05, 4.65, 13.99], [-3.14, 7.17, 15.15], [-1.05, 1.76, 15.21], [-1.05, 5.71, 17.16], [-3.14, 3.22, 17.21], [-1.05, 0.7, 18.37], [-3.14, 7.2, 19.17], [-1.05, 4.68, 20.33], [-3.14, 2.18, 20.39], [-3.14, 6.13, 22.34], [-1.05, 0.73, 22.39], [-3.14, 3.25, 23.55], [-1.05, 4.65, 24.35], [-3.14, 7.17, 25.51], [-1.05, 1.76, 25.57], [-1.03, 5.71, 27.53], [-3.17, 3.27, 27.53], [-1.05, 0.6, 28.72], [-3.13, 7.11, 29.44], [-1.39, 4.31, 30.72], [-3.3, 1.9, 30.56], [-9.4, 5.45, 7.22], [-11.5, 3.26, 6.63], [-9.41, 0.6, 7.85], [-11.5, 7.23, 8.76], [-9.41, 4.53, 10.16], [-11.5, 2.13, 9.91], [-11.5, 6.13, 11.98], [-9.41, 0.73, 12.03], [-11.5, 3.25, 13.19], [-9.41, 4.65, 13.99], [-11.5, 7.17, 15.15], [-9.41, 1.76, 15.21], [-9.41, 5.71, 17.16], [-11.5, 3.22, 17.21], [-9.41, 0.7, 18.37], [-11.5, 7.2, 19.17], [-9.41, 4.68, 20.33], [-11.5, 2.18, 20.39], [-11.5, 6.13, 22.34], [-9.41, 0.73, 22.39], [-11.5, 3.25, 23.55], [-9.41, 4.65, 24.35], [-11.5, 7.17, 25.51], [-9.41, 1.76, 25.57], [-9.41, 5.72, 27.56], [-11.49, 3.27, 27.53], [-9.46, 0.58, 28.78], [-11.57, 7.25, 29.66], [-9.41, 4.87, 30.86], [-11.43, 2.34, 30.58], [-1.86, 5.43, 44.57], [-0.62, 4.56, 43.35], [-4.12, 3.12, 42.66], [-1.52, 3.57, 42.0], [-3.32, 3.96, 40.98], [-3.31, 2.1, 40.02], [-2.38, 4.94, 39.55], [-0.64, 4.51, 38.52], [-4.24, 2.98, 37.52], [-1.58, 3.46, 36.99], [-3.26, 4.04, 36.12], [-3.26, 2.19, 35.12], [-2.38, 4.9, 34.43], [-0.62, 4.62, 33.48], [-5.08, 2.08, 32.27], [-0.07, 3.17, 44.57], [-11.37, 2.31, 43.35], [-2.33, 0.86, 42.66], [-12.28, 1.32, 42.0], [-1.52, 1.71, 40.98], [-1.52, 7.74, 40.02], [-0.59, 2.68, 39.55], [-11.4, 2.25, 38.52], [-2.5, 0.68, 37.51], [-12.34, 1.19, 37.18], [-1.44, 1.55, 36.02], [-1.64, 7.64, 35.05], [-0.85, 2.72, 34.45], [-11.66, 1.92, 34.07], [-2.7, 0.71, 32.54], [-3.66, 7.68, 44.57], [-2.41, 6.82, 43.35], [-5.92, 5.38, 42.66], [-3.31, 5.83, 42.0], [-5.11, 6.22, 40.98], [-5.11, 4.35, 40.02], [-4.17, 7.19, 39.55], [-2.43, 6.76, 38.52], [-6.05, 5.2, 37.58], [-3.44, 5.76, 37.03], [-5.31, 6.29, 36.09], [-4.99, 4.4, 35.18], [-4.2, 7.31, 34.86], [-2.68, 6.88, 33.56], [-7.23, 3.59, 32.31], [-7.24, 4.3, 44.57], [-6.0, 3.43, 43.35], [-9.5, 1.99, 42.66], [-6.9, 2.45, 42.0], [-8.69, 2.83, 40.98], [-8.69, 0.97, 40.02], [-7.76, 3.81, 39.55], [-6.02, 3.38, 38.52], [-9.65, 1.82, 37.52], [-7.02, 2.37, 37.07], [-8.75, 2.94, 36.07], [-8.7, 1.03, 35.1], [-7.67, 3.82, 34.66], [-5.89, 3.41, 33.7], [-10.24, 1.31, 32.67], [-5.45, 2.04, 44.57], [-4.2, 1.18, 43.35], [-7.71, 7.63, 42.66], [-5.11, 0.19, 42.0], [-6.9, 0.58, 40.98], [-6.9, 6.61, 40.02], [-5.97, 1.55, 39.55], [-4.22, 1.12, 38.52], [-7.93, 7.47, 37.5], [-5.28, 0.15, 37.17], [-6.92, 0.44, 36.05], [-6.92, 6.55, 34.92], [-6.07, 1.52, 34.6], [-4.21, 1.17, 33.83], [-8.04, 7.36, 32.62], [-9.04, 6.55, 44.57], [-7.79, 5.69, 43.35], [-11.29, 4.25, 42.66], [-8.69, 4.7, 42.0], [-10.49, 5.09, 40.98], [-10.49, 3.23, 40.02], [-9.55, 6.07, 39.55], [-7.81, 5.64, 38.52], [-11.45, 4.09, 37.49], [-8.76, 4.7, 37.11], [-10.44, 4.98, 35.99], [-10.57, 3.05, 35.13], [-9.46, 5.89, 34.36], [-7.69, 5.39, 33.23], [-11.76, 3.47, 32.81], [-10.83, 0.91, 44.57], [-9.58, 0.05, 43.35], [-0.54, 6.51, 42.66], [-10.49, 6.96, 42.0], [-12.28, 7.35, 40.98], [-12.28, 5.48, 40.02], [-11.35, 0.42, 39.55], [-9.6, 7.89, 38.52], [-0.72, 6.3, 37.48], [-10.58, 6.88, 36.96], [-12.38, 7.36, 36.01], [-12.21, 5.41, 35.01], [-11.36, 7.85, 34.36], [-9.43, 7.82, 33.75], [-0.93, 6.38, 32.87]], "relaxed_positions_A": [[-5.22, 5.45, 7.22], [-7.32, 3.26, 6.63], [-5.23, 0.6, 7.85], [-7.32, 7.23, 8.76], [-5.23, 4.53, 10.16], [-7.32, 2.13, 9.91], [-7.32, 6.13, 11.98], [-5.23, 0.73, 12.03], [-7.32, 3.25, 13.19], [-5.23, 4.65, 13.99], [-7.32, 7.17, 15.15], [-5.23, 1.76, 15.21], [-5.23, 5.71, 17.16], [-7.32, 3.22, 17.21], [-5.23, 0.7, 18.37], [-7.32, 7.2, 19.17], [-5.23, 4.68, 20.33], [-7.32, 2.18, 20.39], [-7.32, 6.13, 22.34], [-5.23, 0.73, 22.39], [-7.32, 3.25, 23.55], [-5.23, 4.65, 24.35], [-7.32, 7.17, 25.51], [-5.23, 1.76, 25.57], [-5.23, 5.72, 27.44], [-7.29, 3.24, 27.65], [-5.26, 0.65, 28.63], [-7.29, 7.14, 29.5], [-4.99, 5.63, 32.01], [-7.33, 2.01, 30.7], [-1.04, 5.45, 7.22], [-3.14, 3.26, 6.63], [-1.05, 0.6, 7.85], [-3.14, 7.23, 8.76], [-1.04, 4.53, 10.16], [-3.14, 2.13, 9.91], [-3.14, 6.13, 11.98], [-1.05, 0.73, 12.03], [-3.14, 3.25, 13.19], [-1.05, 4.65, 13.99], [-3.14, 7.17, 15.15], [-1.05, 1.76, 15.21], [-1.05, 5.71, 17.16], [-3.14, 3.22, 17.21], [-1.05, 0.7, 18.37], [-3.14, 7.2, 19.17], [-1.05, 4.68, 20.33], [-3.14, 2.18, 20.39], [-3.14, 6.13, 22.34], [-1.05, 0.73, 22.39], [-3.14, 3.25, 23.55], [-1.05, 4.65, 24.35], [-3.14, 7.17, 25.51], [-1.05, 1.76, 25.57], [-1.04, 5.71, 27.52], [-3.18, 3.26, 27.54], [-1.05, 0.64, 28.7], [-3.15, 7.15, 29.45], [-1.31, 4.39, 30.66], [-3.27, 1.99, 30.65], [-9.4, 5.45, 7.22], [-11.5, 3.26, 6.63], [-9.41, 0.6, 7.85], [-11.5, 7.23, 8.76], [-9.41, 4.53, 10.16], [-11.5, 2.13, 9.91], [-11.5, 6.13, 11.98], [-9.41, 0.73, 12.03], [-11.5, 3.25, 13.19], [-9.41, 4.65, 13.99], [-11.5, 7.17, 15.15], [-9.41, 1.76, 15.21], [-9.41, 5.71, 17.16], [-11.5, 3.22, 17.21], [-9.41, 0.7, 18.37], [-11.5, 7.2, 19.17], [-9.41, 4.68, 20.33], [-11.5, 2.18, 20.39], [-11.5, 6.13, 22.34], [-9.41, 0.73, 22.39], [-11.5, 3.25, 23.55], [-9.41, 4.65, 24.35], [-11.5, 7.17, 25.51], [-9.41, 1.76, 25.57], [-9.41, 5.7, 27.54], [-11.49, 3.24, 27.54], [-9.41, 0.62, 28.73], [-11.5, 7.2, 29.62], [-9.43, 4.87, 30.85], [-11.44, 2.3, 30.64], [-1.86, 5.41, 44.62], [-0.61, 4.55, 43.4], [-4.11, 3.1, 42.71], [-1.51, 3.56, 42.05], [-3.31, 3.95, 41.03], [-3.31, 2.08, 40.07], [-2.37, 4.92, 39.6], [-0.63, 4.49, 38.57], [-4.23, 2.95, 37.52], [-1.59, 3.51, 37.07], [-3.25, 4.0, 36.14], [-3.31, 2.19, 35.08], [-2.35, 4.89, 34.46], [-0.62, 4.67, 33.51], [-5.08, 2.09, 32.33], [-0.06, 3.15, 44.62], [-11.37, 2.29, 43.4], [-2.32, 0.85, 42.71], [-12.27, 1.3, 42.05], [-1.51, 1.69, 41.03], [-1.51, 7.72, 40.07], [-0.58, 2.67, 39.6], [-11.39, 2.23, 38.57], [-2.5, 0.66, 37.53], [-12.36, 1.24, 37.23], [-1.46, 1.54, 36.03], [-1.64, 7.61, 35.07], [-0.85, 2.77, 34.52], [-11.66, 1.95, 34.17], [-2.7, 0.67, 32.52], [-3.65, 7.67, 44.62], [-2.4, 6.8, 43.4], [-5.91, 5.36, 42.71], [-3.31, 5.81, 42.05], [-5.1, 6.2, 41.03], [-5.1, 4.34, 40.07], [-4.17, 7.18, 39.6], [-2.42, 6.75, 38.57], [-6.04, 5.13, 37.58], [-3.42, 5.72, 37.05], [-5.34, 6.28, 36.15], [-4.97, 4.43, 35.17], [-4.2, 7.14, 34.8], [-2.67, 6.86, 33.53], [-7.32, 3.54, 32.39], [-7.23, 4.28, 44.62], [-5.99, 3.42, 43.4], [-9.49, 1.98, 42.71], [-6.89, 2.43, 42.05], [-8.69, 2.82, 41.03], [-8.68, 0.95, 40.07], [-7.75, 3.79, 39.6], [-6.01, 3.36, 38.57], [-9.64, 1.81, 37.57], [-7.0, 2.39, 37.12], [-8.74, 2.97, 36.14], [-8.67, 1.09, 35.08], [-7.68, 3.83, 34.74], [-5.92, 3.43, 33.74], [-10.34, 1.24, 32.69], [-5.44, 2.02, 44.62], [-4.19, 1.16, 43.4], [-7.7, 7.62, 42.71], [-5.1, 0.17, 42.05], [-6.89, 0.56, 41.03], [-6.89, 6.59, 40.07], [-5.96, 1.54, 39.6], [-4.22, 1.11, 38.57], [-7.94, 7.52, 37.52], [-5.24, 0.16, 37.17], [-6.9, 0.45, 36.07], [-6.91, 6.56, 34.94], [-6.07, 1.56, 34.64], [-4.22, 1.08, 33.85], [-8.01, 7.36, 32.65], [-9.03, 6.54, 44.62], [-7.78, 5.67, 43.4], [-11.29, 4.23, 42.71], [-8.68, 4.69, 42.05], [-10.48, 5.07, 41.03], [-10.48, 3.21, 40.07], [-9.54, 6.05, 39.6], [-7.8, 5.62, 38.57], [-11.44, 4.07, 37.54], [-8.76, 4.75, 37.15], [-10.46, 5.01, 36.07], [-10.56, 3.06, 35.17], [-9.44, 5.94, 34.43], [-7.73, 5.35, 33.28], [-11.85, 3.39, 32.8], [-10.82, 0.9, 44.62], [-9.57, 0.03, 43.4], [-0.53, 6.49, 42.71], [-10.48, 6.94, 42.05], [-12.27, 7.33, 41.03], [-12.27, 5.47, 40.07], [-11.34, 0.41, 39.6], [-9.59, 7.88, 38.57], [-0.72, 6.29, 37.52], [-10.6, 6.86, 37.07], [-12.43, 7.4, 36.07], [-12.18, 5.41, 35.02], [-11.25, 7.91, 34.59], [-9.39, 7.84, 33.78], [-0.85, 6.42, 32.87]], "largest_force_eV_per_A": 0.047}, "notes_on_the_results": {"warnings": ["The Fermi level has reached r²SCAN's own conduction band, whose carriers hold it back, so the barriers are less sure. The edges are read just behind the relaxed atoms.", "The joined cell has rearranged, moving an atom of Te in LaAsTe by 1.6 Å and an atom of O in TaO₂ by 2.0 Å, and another search could end elsewhere.", "The crystals have begun to react or mix, and the values include that. These atoms have lost at least half of their shortest bonds to their own crystal, and are bonded to the other: 1 Te of LaAsTe (from La to Ta)."]}, "run_times": ["structure search with the learned potential PET-MAD and D3 (195 atoms): 519 s on 16 vCPUs (AMD EPYC).", "r²SCAN+rVV10 potentials and edges of a bulk crystal in our DFT code (12 atoms): 10 s on 16 vCPUs (Intel Xeon).", "HSE06 band edges of a bulk crystal in our DFT code (12 atoms): 24 s on 16 vCPUs (AMD EPYC).", "r²SCAN+rVV10 relaxation of a slab in our DFT code, 3 runs (90 to 195 atoms): 215 to 3,283 s each on 16 vCPUs (Intel Xeon).", "r²SCAN+rVV10 single point of a slab in our DFT code (195 atoms): 544 s on 60 vCPUs (Intel Xeon).", "r²SCAN+rVV10 single point of a slab in our DFT code, 2 runs (90 to 105 atoms): 115 to 161 s each on 16 vCPUs (Intel Xeon)."]}